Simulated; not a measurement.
{"material": "R-3 MnTiO₃(0001) on Fm-3m Rb₂Te(111)", "family": "junctions of semiconductors and insulators", "design": {"substrate": "Rb2Te", "film": "MnTiO3", "fit": 1}, "method": "One abrupt interface between two stoichiometric slabs in vacuum, at 0 K, with the film strained to the substrate. Indices are on the axes of each space group's standard setting. Each crystal was relaxed beforehand in r²SCAN+rVV10 in VASP. The learned potential PET-MAD ranked its faces and endings, and with D3 chose the arrangement, and but for magnetic metals and some other magnets set the film's thinning and inner displacements and each slab's far face, which DFT holds as they are. r²SCAN+rVV10 in our DFT code (PAW, 480 eV, dipole correction) relaxed up to 6 Å on each side of the interface, and the same atoms of each slab alone, for up to three pairs of endings. The values are those of the pair with the highest work of separation less the cost of its two cuts, which is the potential's less what the bare slabs gain in DFT. Band edges are those of the unstrained bulk crystals in HSE06, plus any spin–orbit shift from r²SCAN in VASP, lined up by the atoms' potentials in each slab's middle, and followed to the interface along any field there.", "check_against_measurements": {"summary": "The valence offsets were compared with published measurements on 103 pairs, whatever face was measured, and the conduction offsets on 40, many of them derived from measured gaps. They were 0.91 and 0.93 eV off (root mean square). Half of the valence offsets were within 0.38 eV, but 19 missed by over 1 eV, and the worst by 3.9 eV. Sorted afterwards, those with a face that is said to be made neutral by a partly filled plane, or with a warning of a field, did no better than predicting no change, and those with a gap of over 6 eV were about 1.2 eV off. The work and the dipole are unchecked. About a fifth of the library was added after this comparison: most of its magnets, ordered alloys and semimetals, every crystal of over 24 atoms, and those with Pr, Nd or a noble gas.", "properties": {"valence offset": {"bar": "missed, with a mean error in a change of 0.92 eV, against a bar of 0.35 and 1.76 for predicting no change", "least_change_taken_as_resolved": "0.95 eV"}, "conduction offset": {"bar": "missed, with a mean error in a change of 0.70 eV, against a bar of 0.35 and 1.42 for predicting no change", "least_change_taken_as_resolved": "0.95 eV"}}}, "known_limit": "Our DFT code often warns that a k-mesh, which is shifted off Γ, lacks the crystal's symmetry. For 107 bulk crystals with that warning, the HSE06 gaps were within 0.1 eV of VASP's. Its effect on the slabs is untested.", "warnings": ["HSE06 can miss a magnet's gap by over 1 eV. It makes those of iron(III)'s and chromium(III)'s oxides too wide, and those of manganese(II)'s compounds too narrow.", "Nothing tests how far the two crystals would react in time, or whether this interface could be grown. Other faces, endings or oxygen contents can give very different values."], "caution": "Some of these results are doubtful; see the notes after them.", "substrate": {"formula": "Rb2Te", "space_group": "Fm-3m", "lattice_lengths_A": [8.488, 8.488, 8.488], "face": "(111)", "cells_in_the_ending": 1, "outer_planes_before_relaxing": "Rb, Te at 1.2 Å, Rb at 2.5 Å", "on_the_relaxed_bare_face": "each element's outermost atom lies at a depth of 0.0 Å for Rb and 1.2 Å for Te", "hse06_gap_eV": 2.52, "r2scan_rvv10_gap_without_spin_orbit_coupling_eV": 2.21, "spin_orbit_coupling_included": true, "bare_ionisation_energy_eV": 3.54, "bare_electron_affinity_eV": 1.02}, "film": {"formula": "MnTiO3", "space_group": "R-3", "lattice_lengths_A": [5.113, 5.113, 14.144], "face": "(0001)", "cells_in_the_ending": 1, "outer_planes_before_relaxing": "Mn, O₃ at 0.9 Å, Ti at 1.7 Å, Ti at 2.3 Å", "on_the_relaxed_bare_face": "each element's outermost atom lies at a depth of 0.0 Å for Mn, 0.3 Å for O and 1.1 Å for Ti", "space_group_note": "The group is that without the spins. The cell was relaxed in a magnetic order of lower symmetry.", "note": "The lattice lengths are the unstrained crystal's, and the bare levels the strained film's.", "hse06_gap_eV": 3.36, "r2scan_rvv10_gap_without_spin_orbit_coupling_eV": 1.86, "spin_orbit_coupling_included": false, "bare_ionisation_energy_eV": 5.58, "bare_electron_affinity_eV": 2.23}, "fit": "4 cells of MnTiO₃(0001) on 3 of Rb₂Te(111), with [11-20] along [1-21], in 93.6 Å² and 196 atoms; the film is strained by +1.7% and +1.7% in the plane and −0.8% along its normal", "values": {"valence_offset_eV": -0.86, "conduction_offset_eV": -0.03, "work_of_separation_J_per_m2": 0.56, "shortest_distance_across_A": 2.77, "interface_dipole_eV": 1.18, "alignment": "between types I and II, as the two conduction edges are nearly level"}, "standard_errors": {}, "definitions": {"valence_offset_eV": "The film's valence edge less the substrate's.", "conduction_offset_eV": "The film's conduction edge less the substrate's.", "work_of_separation_J_per_m2": "The energy to part the interface into two relaxed slabs, with the film still strained.", "shortest_distance_across_A": "The shortest distance between an atom of the substrate and one of the film.", "interface_dipole_eV": "How far joining raises the film's levels against the substrate's, from where a common vacuum level puts them."}, "search": ["the learned potential PET-MAD, with D3's dispersion, relaxed 32 placings, and has a work of separation of 0.65 J/m² for this one", "Rb₂Te ends, before relaxing and in one cell of its face, in Rb, Te at 1.2 Å, Rb at 2.5 Å", "MnTiO₃ ends, before relaxing and in one cell of its face, in Mn, O₃ at 0.9 Å, Ti at 1.7 Å, Ti at 2.3 Å", "the potential has no spin, and was given Mg in place of Mn"], "other_endings": [], "bonding": "shortest distance across 2.77 Å (O–Rb, the film's atom first); contacts within 1.17 times their covalent radii and 0.7 Å of both atoms' shortest: O–Rb 7.5 per nm² at 2.77–3.10 Å, Mn–Te 2.1 per nm² at 2.82–2.84 Å, Mn–Rb 3.2 per nm² at 3.07–3.49 Å, Ti–Rb 1.1 per nm² at 3.47 Å", "magnetism": ["bulk MnTiO₃ is antiferromagnetic, with 4.4 µB on Mn, which came lowest from 8 collinear starts in VASP's r²SCAN before it was relaxed, though another nearly ties with it; longer and non-collinear orders weren't tried, and the real crystal's may differ", "in our DFT code's spheres, which differ from VASP's, its magnetic atoms nearest the interface have 3.9 µB on Mn, against 3.8 µB on Mn at the bare face; inside the slab they have 4.1 µB on Mn", "MnTiO₃'s cells are counted as magnetic ones, and its slab's moments needn't cancel", "with spins started as in the bulk, the joined cell has 0.0 µB, and its parts 0.0"], "moments_of_the_structures_atoms_bohr_magnetons": [-0.0, -0.0, 0.0, 0.0, -0.0, -0.0, -0.0, -0.0, -0.0, -0.0, -0.0, -0.0, -0.0, -0.0, 0.0, 0.0, -0.0, -0.0, -0.0, -0.0, -0.0, -0.0, 0.0, -0.0, -0.0, -0.0, 0.0, 0.0, -0.0, -0.0, -0.0, -0.0, -0.0, -0.0, -0.0, -0.01, 3.77, 0.03, 0.03, 0.03, 0.05, 0.0, 0.02, 0.02, 0.02, -3.98, 4.07, -0.0, -0.0, -0.0, -0.04, 0.02, -0.0, -0.0, -0.0, -4.08, 4.08, 0.0, 0.0, 0.0, -0.02, 0.03, -0.0, -0.0, 0.0, -4.09, 4.02, -0.03, -0.0, -0.04, 0.0, -0.04, -0.04, -0.03, -0.04, -3.89, 3.77, 0.03, 0.03, 0.03, 0.05, 0.0, 0.02, 0.02, 0.02, -3.98, 4.07, -0.0, -0.0, -0.0, -0.04, 0.02, -0.0, -0.0, -0.0, -4.08, 4.08, 0.0, 0.0, 0.0, -0.02, 0.03, -0.0, -0.01, -0.01, -4.06, 4.07, -0.0, -0.03, -0.0, -0.02, -0.03, -0.02, -0.04, -0.03, -3.92, 3.77, 0.03, 0.03, 0.03, 0.05, 0.0, 0.02, 0.02, 0.02, -3.98, 4.07, -0.0, -0.0, -0.0, -0.04, 0.02, -0.0, -0.0, -0.0, -4.08, 4.08, 0.0, 0.0, 0.0, -0.02, 0.03, -0.0, 0.0, -0.0, -4.11, 3.99, -0.04, -0.0, -0.03, 0.01, -0.04, -0.04, -0.02, -0.04, -3.84, 3.77, 0.03, 0.03, 0.03, 0.05, 0.0, 0.02, 0.02, 0.02, -3.98, 4.07, -0.0, -0.0, -0.0, -0.04, 0.02, -0.0, -0.0, -0.0, -4.08, 4.08, 0.0, 0.0, 0.0, -0.02, 0.02, -0.0, -0.01, -0.01, -4.08, 4.07, -0.0, -0.04, -0.0, -0.01, -0.04, -0.02, -0.04, -0.02, -3.92], "structure": {"cell_A": [[0.0, 10.396, 0.0], [-9.003, -5.198, 0.0], [0.0, 0.0, 50.4]], "symbols": "Rb Te Rb Rb Te Rb Rb Te Rb Rb Te Rb Rb Te Rb Rb Te Rb Rb Te Rb Rb Te Rb Rb Te Rb Rb Te Rb Rb Te Rb Rb Te Rb Mn O O O Ti Ti O O O Mn Mn O O O Ti Ti O O O Mn Mn O O O Ti Ti O O O Mn Mn O O O Ti Ti O O O Mn Mn O O O Ti Ti O O O Mn Mn O O O Ti Ti O O O Mn Mn O O O Ti Ti O O O Mn Mn O O O Ti Ti O O O Mn Mn O O O Ti Ti O O O Mn Mn O O O Ti Ti O O O Mn Mn O O O Ti Ti O O O Mn Mn O O O Ti Ti O O O Mn Mn O O O Ti Ti O O O Mn Mn O O O Ti Ti O O O Mn Mn O O O Ti Ti O O O Mn Mn O O O Ti Ti O O O Mn", "substrate_atoms": 36, "positions_from_the_learned_potential_A": [[-6.0, 3.47, 7.34], [-6.0, 0.0, 8.52], [-3.0, 1.74, 9.79], [-6.0, -0.0, 12.22], [-3.0, 1.73, 13.45], [-6.0, 3.47, 14.67], [-3.0, 1.73, 17.12], [-6.0, 3.47, 18.35], [-6.0, -0.0, 19.57], [-6.13, 3.38, 22.09], [-5.9, -0.37, 23.44], [-3.47, 1.96, 24.52], [-0.0, 3.47, 7.34], [-0.0, 0.0, 8.52], [-6.0, -3.46, 9.79], [-9.0, 5.2, 12.22], [-6.0, 6.93, 13.45], [-9.0, -1.73, 14.67], [-6.0, 6.93, 17.12], [0.0, 3.47, 18.35], [-9.0, 5.2, 19.57], [-9.0, -1.7, 22.05], [-0.22, 0.29, 23.48], [-5.84, 6.41, 24.42], [-3.0, -1.73, 7.34], [-3.0, 5.2, 8.52], [-9.0, 1.74, 9.79], [-3.0, 5.2, 12.22], [0.0, 6.93, 13.45], [-3.0, 8.66, 14.67], [0.0, 6.93, 17.12], [-3.0, 8.66, 18.35], [-3.0, 5.2, 19.57], [-2.91, 8.61, 22.12], [-3.03, 5.1, 22.89], [-0.17, 6.73, 24.51], [-5.11, 4.17, 43.06], [-6.74, 3.19, 42.86], [-5.14, 0.88, 42.87], [-7.93, 0.65, 42.87], [-8.11, 4.17, 42.1], [-6.61, 1.57, 41.57], [-8.03, 2.55, 40.73], [-0.55, -0.29, 40.73], [-6.75, 5.05, 40.73], [-5.11, 4.17, 39.8], [-8.11, 4.17, 39.22], [-5.23, 0.55, 38.34], [-8.18, 0.89, 38.34], [-6.41, 3.28, 38.34], [-6.61, 1.57, 37.52], [-5.11, 4.17, 36.97], [-6.49, -0.0, 36.15], [-8.03, 2.25, 36.15], [-5.31, 2.46, 36.15], [-8.11, 4.17, 35.27], [-6.61, 1.57, 34.54], [-8.23, -4.65, 33.66], [-6.68, 3.49, 33.66], [-0.41, 8.48, 33.66], [-5.11, 4.17, 32.85], [-8.11, 4.17, 32.29], [-0.48, -0.0, 31.47], [-6.53, 4.85, 31.47], [-8.31, 2.46, 31.47], [-6.59, 1.56, 30.59], [-5.1, 4.17, 30.11], [-6.55, 3.26, 28.97], [-5.16, 0.87, 29.11], [-8.04, 0.76, 29.03], [-8.12, 4.23, 28.17], [-6.59, 1.59, 27.69], [-7.98, 2.52, 26.93], [-0.58, -0.29, 27.04], [-6.78, 5.15, 26.93], [-0.61, 6.79, 27.62], [-5.11, -1.03, 43.06], [-6.74, -2.01, 42.86], [-5.14, 6.08, 42.87], [-7.93, -4.55, 42.87], [-8.11, -1.03, 42.1], [-6.61, -3.63, 41.57], [-8.03, -2.65, 40.73], [-0.55, 4.91, 40.73], [-6.75, -0.14, 40.73], [-5.11, -1.03, 39.8], [-8.11, -1.03, 39.22], [-5.23, 5.74, 38.34], [-8.18, -4.31, 38.34], [-6.41, -1.92, 38.34], [-6.61, -3.63, 37.52], [-5.11, -1.03, 36.97], [-6.49, 5.19, 36.15], [-8.03, -2.95, 36.15], [-5.31, -2.73, 36.15], [-8.11, -1.03, 35.27], [-6.61, -3.63, 34.54], [-8.23, 0.55, 33.66], [-6.68, -1.71, 33.66], [-0.41, 3.28, 33.66], [-5.11, -1.03, 32.85], [-8.11, -1.03, 32.29], [-0.48, 5.19, 31.47], [-6.53, -0.35, 31.47], [-8.31, -2.73, 31.47], [-6.64, -3.62, 30.64], [-5.1, -1.04, 29.95], [-6.73, -2.06, 29.12], [-5.11, 5.92, 28.96], [-7.93, -4.53, 29.12], [-8.11, -1.04, 28.19], [-6.61, -3.57, 27.76], [-8.0, -2.65, 26.94], [-0.52, 4.91, 26.92], [-6.74, -0.13, 27.03], [-0.47, 1.46, 26.19], [-0.61, 6.77, 43.06], [-2.24, 5.78, 42.86], [-0.64, 3.48, 42.87], [-3.43, 3.25, 42.87], [-3.61, 6.77, 42.1], [-2.11, 4.17, 41.57], [-3.52, 5.15, 40.73], [-5.05, -2.89, 40.73], [-2.25, 7.65, 40.73], [-0.61, 6.77, 39.8], [-3.61, 6.77, 39.22], [-0.73, 3.15, 38.34], [-3.68, 3.49, 38.34], [-1.91, 5.88, 38.34], [-2.11, 4.17, 37.52], [-0.61, 6.77, 36.97], [-1.99, 2.59, 36.15], [-3.53, 4.85, 36.15], [-0.8, 5.06, 36.15], [-3.61, 6.77, 35.27], [-2.11, 4.17, 34.54], [-3.73, -2.05, 33.66], [-2.18, 6.09, 33.66], [-4.91, 5.88, 33.66], [-0.61, 6.77, 32.85], [-3.61, 6.77, 32.29], [-4.99, -2.6, 31.47], [-2.03, 7.45, 31.47], [-3.81, 5.06, 31.47], [-2.08, 4.17, 30.56], [-0.6, 6.77, 30.16], [-2.07, 5.88, 28.98], [-0.69, 3.48, 29.08], [-3.51, 3.33, 28.98], [-3.57, 6.78, 28.12], [-2.04, 4.11, 27.62], [-3.46, 5.12, 26.93], [-5.1, -2.83, 26.92], [-2.25, 7.7, 26.9], [-5.12, 4.18, 27.46], [-0.61, 1.57, 43.06], [-2.24, 0.59, 42.86], [-0.64, 8.68, 42.87], [-3.43, -1.95, 42.87], [-3.61, 1.57, 42.1], [-2.11, -1.03, 41.57], [-3.52, -0.05, 40.73], [-5.05, 2.31, 40.73], [-2.25, 2.45, 40.73], [-0.61, 1.57, 39.8], [-3.61, 1.57, 39.22], [-0.73, 8.34, 38.34], [-3.68, -1.71, 38.34], [-1.91, 0.68, 38.34], [-2.11, -1.03, 37.52], [-0.61, 1.57, 36.97], [-1.99, 7.79, 36.15], [-3.53, -0.35, 36.15], [-0.8, -0.14, 36.15], [-3.61, 1.57, 35.27], [-2.11, -1.03, 34.54], [-3.73, 3.15, 33.66], [-2.18, 0.89, 33.66], [-4.91, 0.68, 33.66], [-0.61, 1.57, 32.85], [-3.61, 1.57, 32.29], [-4.99, 2.59, 31.47], [-2.03, 2.25, 31.47], [-3.81, -0.14, 31.47], [-2.13, -1.03, 30.6], [-0.62, 1.57, 29.95], [-2.25, 0.54, 29.1], [-0.63, 8.5, 29.01], [-3.43, -1.93, 29.07], [-3.62, 1.53, 28.23], [-2.16, -1.02, 27.7], [-3.52, -0.05, 26.9], [-5.03, 2.26, 26.92], [-2.12, 2.43, 26.88], [-5.17, -0.95, 26.2]], "relaxed_positions_A": [[-6.0, 3.47, 7.34], [-6.0, 0.0, 8.52], [-3.0, 1.74, 9.79], [-6.0, 0.0, 12.22], [-3.0, 1.73, 13.45], [-6.0, 3.47, 14.67], [-3.0, 1.73, 17.12], [-6.0, 3.47, 18.35], [-6.0, 0.0, 19.57], [-6.11, 3.39, 22.06], [-5.93, -0.35, 23.44], [-3.45, 1.94, 24.51], [-0.0, 3.47, 7.34], [-0.0, 0.0, 8.52], [-6.0, -3.46, 9.79], [-9.0, 5.2, 12.22], [-6.0, 6.93, 13.45], [-9.0, -1.73, 14.67], [-6.0, 6.93, 17.12], [0.0, 3.47, 18.35], [-9.0, 5.2, 19.57], [-9.02, -1.72, 22.04], [-0.22, 0.26, 23.5], [-5.89, 6.47, 24.41], [-3.0, -1.73, 7.34], [-3.0, 5.2, 8.52], [-9.0, 1.74, 9.79], [-3.0, 5.2, 12.22], [0.0, 6.93, 13.45], [-3.0, 8.66, 14.67], [0.0, 6.93, 17.12], [-3.0, 8.66, 18.35], [-3.0, 5.2, 19.57], [-2.93, 8.61, 22.11], [-3.04, 5.1, 22.96], [-0.13, 6.72, 24.48], [-5.1, 4.17, 43.16], [-6.74, 3.19, 42.97], [-5.14, 0.88, 42.97], [-7.93, 0.65, 42.97], [-8.1, 4.17, 42.2], [-6.6, 1.57, 41.67], [-8.02, 2.55, 40.83], [-0.54, -0.29, 40.83], [-6.74, 5.05, 40.83], [-5.1, 4.17, 39.91], [-8.1, 4.17, 39.33], [-5.22, 0.55, 38.44], [-8.18, 0.89, 38.44], [-6.4, 3.28, 38.45], [-6.6, 1.57, 37.63], [-5.1, 4.17, 37.07], [-6.48, -0.0, 36.26], [-8.02, 2.25, 36.25], [-5.3, 2.46, 36.26], [-8.1, 4.17, 35.37], [-6.6, 1.57, 34.65], [-8.22, -4.65, 33.77], [-6.68, 3.49, 33.77], [-0.4, 8.48, 33.77], [-5.1, 4.17, 32.95], [-8.1, 4.17, 32.39], [-0.48, -0.0, 31.58], [-6.52, 4.85, 31.58], [-8.3, 2.46, 31.58], [-6.58, 1.57, 30.68], [-5.09, 4.18, 30.04], [-6.64, 3.23, 29.02], [-5.14, 0.9, 29.11], [-7.98, 0.7, 29.07], [-8.12, 4.23, 28.16], [-6.58, 1.56, 27.73], [-7.95, 2.54, 26.93], [-0.58, -0.3, 27.03], [-6.81, 5.17, 26.91], [-0.63, 6.79, 27.51], [-5.1, -1.03, 43.16], [-6.74, -2.01, 42.97], [-5.14, 6.08, 42.97], [-7.93, -4.55, 42.97], [-8.1, -1.03, 42.2], [-6.6, -3.63, 41.67], [-8.02, -2.65, 40.83], [-0.54, 4.91, 40.83], [-6.74, -0.14, 40.83], [-5.1, -1.03, 39.91], [-8.1, -1.03, 39.33], [-5.22, 5.74, 38.44], [-8.18, -4.31, 38.44], [-6.4, -1.92, 38.45], [-6.6, -3.63, 37.63], [-5.1, -1.03, 37.07], [-6.48, 5.19, 36.26], [-8.02, -2.95, 36.25], [-5.3, -2.73, 36.26], [-8.1, -1.03, 35.37], [-6.6, -3.63, 34.65], [-8.22, 0.55, 33.77], [-6.68, -1.71, 33.77], [-0.4, 3.28, 33.77], [-5.1, -1.03, 32.95], [-8.1, -1.03, 32.39], [-0.48, 5.19, 31.58], [-6.52, -0.35, 31.58], [-8.3, -2.73, 31.58], [-6.62, -3.63, 30.72], [-5.09, -1.04, 29.95], [-6.76, -2.04, 29.13], [-5.12, 6.03, 29.03], [-7.91, -4.54, 29.13], [-8.1, -1.05, 28.16], [-6.61, -3.56, 27.79], [-7.99, -2.65, 26.93], [-0.53, 4.87, 26.91], [-6.74, -0.13, 27.01], [-0.46, 1.45, 26.07], [-0.6, 6.77, 43.16], [-2.23, 5.78, 42.97], [-0.64, 3.48, 42.97], [-3.42, 3.25, 42.97], [-3.6, 6.77, 42.2], [-2.1, 4.17, 41.67], [-3.52, 5.15, 40.83], [-5.04, -2.89, 40.83], [-2.24, 7.65, 40.83], [-0.6, 6.77, 39.91], [-3.6, 6.77, 39.33], [-0.72, 3.15, 38.44], [-3.67, 3.49, 38.44], [-1.9, 5.88, 38.45], [-2.1, 4.17, 37.63], [-0.6, 6.77, 37.07], [-1.98, 2.59, 36.26], [-3.52, 4.85, 36.25], [-0.8, 5.06, 36.26], [-3.6, 6.77, 35.37], [-2.1, 4.17, 34.65], [-3.72, -2.05, 33.77], [-2.17, 6.09, 33.77], [-4.9, 5.88, 33.77], [-0.6, 6.77, 32.95], [-3.6, 6.77, 32.39], [-4.98, -2.6, 31.58], [-2.02, 7.45, 31.58], [-3.8, 5.06, 31.58], [-2.09, 4.16, 30.65], [-0.6, 6.76, 30.13], [-2.14, 5.86, 29.01], [-0.67, 3.5, 29.09], [-3.44, 3.27, 29.02], [-3.6, 6.8, 28.11], [-2.05, 4.1, 27.66], [-3.44, 5.14, 26.93], [-5.1, -2.84, 26.92], [-2.29, 7.73, 26.88], [-5.13, 4.17, 27.19], [-0.6, 1.57, 43.16], [-2.23, 0.59, 42.97], [-0.64, 8.68, 42.97], [-3.42, -1.95, 42.97], [-3.6, 1.57, 42.2], [-2.1, -1.03, 41.67], [-3.52, -0.05, 40.83], [-5.04, 2.31, 40.83], [-2.24, 2.45, 40.83], [-0.6, 1.57, 39.91], [-3.6, 1.57, 39.33], [-0.72, 8.34, 38.44], [-3.67, -1.71, 38.44], [-1.9, 0.68, 38.45], [-2.1, -1.03, 37.63], [-0.6, 1.57, 37.07], [-1.98, 7.79, 36.26], [-3.52, -0.35, 36.25], [-0.8, -0.14, 36.26], [-3.6, 1.57, 35.37], [-2.1, -1.03, 34.65], [-3.72, 3.15, 33.77], [-2.17, 0.89, 33.77], [-4.9, 0.68, 33.77], [-0.6, 1.57, 32.95], [-3.6, 1.57, 32.39], [-4.98, 2.59, 31.58], [-2.02, 2.25, 31.58], [-3.8, -0.14, 31.58], [-2.11, -1.03, 30.69], [-0.61, 1.58, 29.94], [-2.25, 0.54, 29.11], [-0.62, 8.57, 29.05], [-3.41, -1.94, 29.09], [-3.6, 1.53, 28.2], [-2.16, -1.01, 27.72], [-3.51, -0.04, 26.89], [-5.03, 2.21, 26.89], [-2.14, 2.42, 26.9], [-5.17, -0.95, 26.09]], "largest_force_eV_per_A": 0.06}, "notes_on_the_results": {"warnings": ["The joined cell has rearranged, moving an atom of Mn in MnTiO₃ by 1.5 Å, and another search could end elsewhere."]}, "run_times": ["structure search with the learned potential PET-MAD and D3 (196 atoms): 514 s on 16 vCPUs (Intel Xeon).", "r²SCAN+rVV10 potentials and edges of a bulk crystal in our DFT code, 2 runs (3 to 10 atoms): 4 to 14 s each on 16 vCPUs (AMD EPYC).", "HSE06 band edges of a bulk crystal in our DFT code, 2 runs (3 to 10 atoms): 5 to 20 s each on 16 vCPUs (AMD EPYC).", "r²SCAN+rVV10 relaxation of a slab in our DFT code, 3 runs (36 to 196 atoms): 19 to 753 s each on 16 vCPUs (AMD EPYC, Intel Xeon).", "r²SCAN+rVV10 single point of a slab in our DFT code, 3 runs (36 to 196 atoms): 13 to 255 s each on 16 vCPUs (AMD EPYC)."]}